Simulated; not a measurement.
{"formula": "V4MoS8", "space_group": "P6_3/mmc", "property": "orbital make-up of the electronic states", "method": {"name": "r²SCAN, with Löwdin's projections of the states", "program": "our DFT code", "known_error": "In our tests on 61 crystals, our DFT code and VASP agreed within 0.05 eV on a centre and 1 point on a share nine times in ten, but another choice of orbitals often changes a share by 10 to 60% of itself, and typically moves a centre by 0.1 eV, or by 0.3 for an early metal's d and 0.7 for a metal's p."}, "notes": ["Our DFT code projects the states on free atoms' orbitals, made orthogonal by Löwdin's method, and our own script averages over energy, so counts and shares are approximate.", "A shell's centre is the mean energy of the middle 80% of its filled states, over all its element's atoms, and its marks are the means around their 10% and 90% points. Its count includes its share of the bonds, so a formally empty shell has one too.", "Energies are from the Fermi level, and states are counted down to −17 eV. A shell may have gaps between its marks, so its centre is a mean and needn't be a level. Weight in a distant band can pull a mark far out, and the centre too.", "Densities of states are of both spins, and are converged to about 5%, except beside narrow peaks and in dips. Those at the Fermi level are averaged over about 0.1 eV, so beside a steep edge they take in its tail.", "The rest of the states lies in shells that aren't named, such as most elements' outer s, or in no orbital, as between the atoms. Most metals' empty p shells aren't projected on, so their neighbours' counts and shares take in part of that weight.", "The remaining notes are on the crystal's structure and ground state.", "Without a U, r²SCAN can turn an insulating sulfide or selenide with moments into a metal, as r²SCAN did GaV₄S₈ in our tests, though most such metals had no gap in HSE06 either.", "r²SCAN can give a metal moments that are too large, or that the real one lacks, and can choose the wrong order."], "caution": "The crystal's structure or ground state is in some doubt; see the notes after the results.", "values": {"filled_shells": {"Mo 4d": {"electrons_per_atom": 5.0, "centre_eV": -3.77, "lower_mark_eV": null, "upper_mark_eV": -1.2}, "V 3d": {"electrons_per_atom": 3.9, "centre_eV": -2.7, "lower_mark_eV": -7.1, "upper_mark_eV": -0.6}, "S 3p": {"electrons_per_atom": 4.4, "centre_eV": -4.34, "lower_mark_eV": -6.5, "upper_mark_eV": -2.2}}, "states_at_the_fermi_level_per_eV_per_atom": 0.068, "mean_states_per_eV_per_atom_in_ranges_from_the_fermi_level": {"−1.5 to 0 eV": 0.43, "−0.3 to 0 eV": 0.076, "0 to 0.3 eV": 0.51, "0 to 1.5 eV": 0.74}, "shares_at_the_fermi_level_percent": {"V 3d": 42, "Mo 4d": 34, "S 3p": 19, "the rest": 5}, "states_at_the_fermi_level_per_eV_per_atom_of_its_element": {"Mo 4d": 0.3, "V 3d": 0.092, "S 3p": 0.021}}, "structure": {"cell": {"a": 6.437, "c": 12.025}, "sites": [["Mo", "2a", 0, 0, 0], ["V", "2b", 0, 0, 0.25], ["V", "6h", 0.4919, 0.9838, 0.25], ["S", "4f", "1/3", "2/3", 0.1248], ["S", "12k", 0.1675, 0.335, 0.6298]], "relaxed_in": "r²SCAN", "starting_structure": "a guess, made by putting other elements into a known structure and scaling its cell"}, "ground_state": {"method": "r²SCAN", "program": "our DFT code", "energy_above_hull_meV_per_atom": 128, "magnetic_order": "ferrimagnetic", "kind_of_order_is_decided_in_this_method": false}, "notes_on_the_results": {"notes": ["Part of Mo 4d lies far down, among the s bands, which pull its lower mark down to −8.7 eV, so that isn't given as a value.", "Within 1.5 eV of the Fermi level the density of states, per eV and atom and averaged over about 0.1 eV, is highest (1.25) at +1.25 eV. Within 1.5 eV of the Fermi level it is lowest (0.044) at −0.10 eV.", "The remaining notes are on the crystal's structure and ground state.", "The magnetic order is undecided, since the lowest states are too close to rank with confidence.", "In its magnetic order, a distortion shifts atoms by up to 0.01 Å, which is averaged out in the structure that is given."]}, "run_times": {"this_property": ["Our DFT code, r²SCAN single point with density of states (26 atoms, 147 k-points, 864-point k-mesh for the density of states, spin-polarised): 7.7 min on 16 vCPUs (AMD EPYC)."]}}